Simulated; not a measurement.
{"reaction": "Ir(Me-amd)(CO)2 + AlCl3 → IrCl(CO)2 + Al(Me-amd)Cl2", "what": "Exchange of ligands in the gas: Me-amd on Ir changes places with Cl on the Al of AlCl3.", "abbreviations": {"Me-amd": "N,N'-dimethylacetamidinate, C4H9N2"}, "about": "One reaction of two uncharged molecules in the gas. The first is a precursor for atomic layer or chemical vapour deposition, a fragment of one or the product of its earlier exchanges, and the other a co-reactant, etchant, by-product or radical that it may meet. Such reactions run where doses overlap, and are only analogues of those on a surface. The reaction was listed by rule, so the same pair may react faster in another way, and its molecules may never have been made. Each is taken as a monomer, though some, such as BH3 and many of Al's, dimerise. Formulas show which atoms are joined, and no multiple bonds.", "method": {"program": "PySCF 2.15.1, in Gaussian basis sets with density fitting. Elements beyond Kr have scalar-relativistic core potentials, and lighter ones no relativity.", "search": "The learned potential OrbMol-v2 searched each molecule's shapes, conformers and spins. It sought the path from random guesses with the bonds half made, and by drawing the free molecules together, and followed each saddle down on both sides. Isomers of one complex are taken to interconvert freely.", "structures": "The lowest few forms of each molecule and the lowest path's saddles were relaxed in ωB97X-D3(BJ), in def2-TZVP with def2-SVP on C and H. So were that path's intermediates, and the reactants' complex and the deepest one where the potential binds them by over 34 kJ/mol, in one whole spin. That functional also gave the harmonic vibrations (by finite differences), the dipoles, the Mayer bond orders and the Hirshfeld charges, whose free atoms are spherical, spin-restricted Hartree–Fock ones.", "energies": "Single points on those structures in def2-TZVPD, with no counterpoise correction. ωB97M-V is the main method, and each molecule has the spin that is lowest in it. Open shells are unrestricted, and so is a singlet saddle, pair's complex or molecule with a partly filled d shell, where ωB97X-D3(BJ) finds that lower. Those states were tested for stability only in that functional, from which the others start. The d⁰ molecules of Cr, Ru and Os were tested too, unless a doubt says otherwise, but are taken as open shells only where all four functionals prefer that by 8 kJ/mol or more, since exact exchange favours it. Other singlet molecules are restricted and untested. r²SCAN has no exact exchange, and usually puts barriers too low. Spin–orbit coupling is left out, but for the levels of free O, OH and halogen atoms, which are from separate first-order PBE0 runs in our DFT code.", "thermal_terms": "Ideal gases at 1 bar, of rigid rotors with unscaled harmonic vibrations, each in one conformer. The entropy of modes under about 100 cm⁻¹ is damped by Grimme's formula. All the methods share these terms.", "rates": "Transition-state theory from the free reactants over each saddle, with Eckart's tunnelling. That is in series with their meeting, as hard spheres 5 Å across, and with the products' parting, by detailed balance with such a meeting (or for a single product, with its falling apart at kT/h). They're forward rates, in the limit of high pressure, with any complex in a steady state. An error of 10 kJ/mol changes one eightfold at 300 °C. The shared entropies' error can be tenfold too, and isn't in the spread."}, "known_errors": ["Against measurements on small molecules, ωB97M-V missed three of our five marks. Its reaction enthalpies are off by 7 kJ/mol on average (8%) in 27 cases with no transition metal, which passed, and by 20 (24%) in 14 with one, which missed. Its 16 rates of abstraction are off threefold on average, which passed. Its 12 other rates are off twentyfold, and their changes between like cases by 106%, which missed. The worst are its only two of transition metals: Ti(NMe2)4 with NH3 is ten million times too slow, for no known reason, and Fe(CO)4 with H2, which changes spin, 20,000 times too fast. Its 20 activation energies are off by 7 kJ/mol (42%), which missed. In that order CCSD(T), which lacks that Ti case, is off by 6%, 16%, elevenfold, eightfold and 21%. Four more cases have no calculated rate. Nearly all the rates are of silanes and germanes, and none is of Mo, W, Ru, Rh or Ir, nor of an exchange between centres, a silylation, an addition to an oxo or a transfer of O.", "In 47 random cases with a rate, most of them small, a separate search from other random starts gave one over ten times higher in 1 (2%), by 300,000 times, and over ten times lower in 2.", "DFT refines only the potential's lowest saddle for a stage, unless that fails. "], "molecules": {"Ir(Me-amd)(CO)2": {"spin": "singlet", "reacting_bonds": ["Ir–N 2.08 Å, order 0.51; summed over that group's 2 donor atoms, 1.02"], "charges_e": ["Ir +0.06"], "dipole_D": 4.9, "symmetry_number": 1}, "AlCl3": {"spin": "singlet", "reacting_bonds": ["Al–Cl 2.07 Å, order 1.27"], "charges_e": ["Al +0.54"], "dipole_D": 0.0, "symmetry_number": 6}, "IrCl(CO)2": {"spin": "singlet", "reacting_bonds": ["Ir–Cl 2.23 Å, order 0.98"], "charges_e": ["Ir +0.11"], "dipole_D": 1.59, "symmetry_number": 2}, "Al(Me-amd)Cl2": {"spin": "singlet", "reacting_bonds": ["Al–N 1.90 Å, order 0.73; summed over that group's 2 donor atoms, 1.46"], "charges_e": ["Al +0.46"], "dipole_D": 6.82, "symmetry_number": 2}}, "reaction_enthalpy_at_298_K_kJ_mol": {"ωB97M-V": -0.7, "PW6B95-D3(BJ)": -7.0, "PBE0-D3(BJ)": -5.2, "r²SCAN-D4": -7.0, "range": "6.3 kJ/mol, of values near zero", "signs": "too near zero to tell"}, "of_which_zero_point_kJ_mol": 0.5, "reaction_entropy_at_298_K_J_mol_K": 10.4, "ωB97M-V_reaction_free_energy_at_1_bar_kJ_mol": {"100 °C": -4.5, "200 °C": -5.6, "300 °C": -6.6, "400 °C": -7.6}, "paths": [{"whole_spin": "singlet", "tries": 64, "path": "The lowest found. A lower one may exist.", "stages": [{"saddle_between": "the reactants' complex and an intermediate with both the old and the new bonds, by descents on the potential, whose saddle is like this one", "imaginary_mode_cm-1": "75i", "enthalpy_over_the_free_reactants_at_298_K_kJ_mol": {"ωB97M-V": -125.9, "PW6B95-D3(BJ)": -118.2, "PBE0-D3(BJ)": -119.8, "r²SCAN-D4": -115.3, "range": "10.6 kJ/mol, 9% of their mean size", "signs": "agree"}, "of_which_zero_point_kJ_mol": 7.4, "entropy_at_298_K_J_mol_K": -206.5, "parting": ["Ir–N 2.09 Å, order 0.45; summed over that group's 2 donor atoms, 0.57", "Al–Cl 2.17 Å, order 0.87"], "forming": ["Ir–Cl 2.59 Å, order 0.32", "Al–N 1.89 Å, order 0.76"], "charge_on_the_first_reactants_atoms_e": 0.24, "structure_Å": "Ir 0.00 0.00 0.00; C -1.10 -2.10 2.15; H -0.94 -2.50 3.16; H -1.10 -2.94 1.43; H -2.09 -1.62 2.12; N -0.10 -1.13 1.76; C 0.93 -0.76 2.43; C 1.45 -1.37 3.70; H 2.42 -1.84 3.50; H 0.77 -2.12 4.12; H 1.61 -0.56 4.43; N 1.58 0.32 1.84; C 3.05 0.24 1.79; H 3.42 1.06 1.16; H 3.51 0.34 2.79; H 3.37 -0.71 1.34; C -0.24 -1.38 -1.16; O -0.40 -2.28 -1.87; C 0.20 1.17 -1.45; O 0.32 1.90 -2.31; Al 0.91 2.04 2.22; Cl -1.11 1.84 1.44; Cl 0.92 2.37 4.31; Cl 1.98 3.44 1.05"}, {"no_barrier": "On the potential the free products can fall together into an intermediate with both the old and the new bonds with no barrier. ωB97X-D3(BJ) single points at 27 places on that approach, from +4 to -182 kJ/mol over those molecules in their lowest spins, show none over 4 kJ/mol, though one between two of them wouldn't show, and that functional and basis tend to bind more than ωB97M-V does."}], "lowest_complexes_found": [{"what": "an intermediate with both the old and the new bonds", "enthalpy_over_the_free_reactants_at_298_K_kJ_mol": {"ωB97M-V": -166.8, "PW6B95-D3(BJ)": -163.9, "PBE0-D3(BJ)": -162.3, "r²SCAN-D4": -157.4, "range": "9.4 kJ/mol, 6% of their mean size", "signs": "agree"}, "entropy_at_298_K_J_mol_K": -197.2, "parting": ["Ir–N 2.08 Å, order 0.49", "Al–Cl 2.25 Å, order 0.78"], "forming": ["Ir–Cl 2.39 Å, order 0.44", "Al–N 1.87 Å, order 0.83"], "other_bonds_between_the_two": ["Ir–Al 2.93 Å, order 0.15"], "charge_on_the_first_reactants_atoms_e": 0.21}, {"what": "the reactants' complex", "enthalpy_over_the_free_reactants_at_298_K_kJ_mol": {"ωB97M-V": -165.1, "PW6B95-D3(BJ)": -158.5, "PBE0-D3(BJ)": -156.0, "r²SCAN-D4": -149.8, "range": "15.3 kJ/mol, 10% of their mean size", "signs": "agree"}, "entropy_at_298_K_J_mol_K": -195.1, "parting": ["Ir–N 2.09 Å, order 0.48; summed over that group's 2 donor atoms, 0.89", "Al–Cl 2.12 Å, order 1.10"], "forming": ["Ir–Cl 3.50 Å, order 0.05", "Al–N 1.96 Å, order 0.63"], "charge_on_the_first_reactants_atoms_e": 0.37}]}], "rates": {"°C": [100, 200, 300, 400], "log10_rate_constant_cm3_per_molecule_and_s": {"ωB97M-V": [-9.7, -9.7, -9.7, -9.6], "PW6B95-D3(BJ)": [-9.7, -9.6, -9.6, -9.6], "PBE0-D3(BJ)": [-9.7, -9.6, -9.6, -9.6], "r²SCAN-D4": [-9.7, -9.6, -9.6, -9.6], "range": [0.0, 0.1, 0.1, 0.0]}, "ωB97M-V_log10_chance_per_collision": [-0.1, -0.1, -0.1, -0.1], "ωB97M-V_limited_at_300_°C_by": "the reactants' meeting, so this is only a ceiling, and the need to line up can make the real rate far lower", "ωB97M-V_tunnelling_factor_at_the_highest_saddle": [1.0, 1.0, 1.0, 1.0]}, "doubts": ["Some of these results are doubtful; see the notes after them."], "notes_on_the_results": {"doubts": ["Its highest saddle lies below the free reactants in electronic energy, where transition-state theory overstates the rate. No barrier was sought on the way into the complex before it.", "At 100 °C and 1 bar a complex's free energy in ωB97M-V is 88 kJ/mol under both the free reactants' and the products'. So once collisions have cooled it the pair can be held there, and the products may come far more slowly than this rate, which counts only free reactants."]}, "run_times": ["search over shapes, conformers and spins, with the learned potential OrbMol-v2, 4 runs (4 to 20 atoms): 13 to 117 s each on 4 vCPUs (AMD EPYC).", "ωB97X-D3(BJ) relaxations and vibrations, and single points in four functionals, in PySCF, 2 runs (6 to 20 atoms): 1,633 to 1,696 s each on 16 vCPUs (AMD EPYC).", "ωB97X-D3(BJ) relaxations and vibrations, and single points in four functionals, in PySCF (4 atoms): 68 s on 4 vCPUs (AMD EPYC).", "ωB97X-D3(BJ) relaxations and vibrations, and single points in four functionals, in PySCF (18 atoms): 1,350 s on 8 vCPUs (AMD EPYC).", "search for a reaction's path, with the learned potential OrbMol-v2 (24 atoms): 1,090 s on 16 vCPUs (AMD EPYC).", "ωB97X-D3(BJ) saddle search and vibrations, and single points in four functionals, in PySCF (24 atoms): 3,114 s on 32 vCPUs (Intel Xeon).", "ωB97X-D3(BJ) single points along a path, in PySCF (24 atoms): 2,054 s on 32 vCPUs (AMD EPYC).", "ωB97X-D3(BJ) relaxation of a complex, its vibrations, and single points in four functionals, in PySCF, 2 runs (24 atoms): 5,098 to 5,417 s each on 32 vCPUs (AMD EPYC, Intel Xeon)."]}